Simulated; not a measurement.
{"series": "Local modes of O_i–O_i in polar orthorhombic HfO₂, by charge", "what_changes": "the charge", "about": "These values are gathered from the members' own records, and the series may have further members that aren't given here. A pair of members is compared in the methods that have both. The methods disagree on it if two put it in opposite orders, each by more than any stated margin, and it's otherwise too close to tell if one is within that margin. Signs are counted likewise. A percentage is null where the mean size is within the margin. Agreement between methods doesn't show that they're right.", "quantities": [{"quantity": "the harmonic wavenumber of the highest local vibrational mode of the defect's light atoms and their neighbours, in cm⁻¹", "methods_and_checks": ["Plane-wave PAW DFT in VASP, by finite displacements, in cells of 64 to 224 sites. Each method relaxes the defect itself, on one fixed lattice. A mode counts as local only outside the host's phonon bands, so a defect with none may still vibrate faster than one whose mode lies in a gap between them. Another method's value is for the mode that is highest in r²SCAN, though it may not be that method's own highest. It's r²SCAN's value times their ratio, which may be from a smaller cell or fewer k-points. A small v is a vacancy. For modes of heavier atoms, r²SCAN passed a check against 45 measured lines in semiconductors, with none in an oxide. It found no mode for one. Its harmonic values of the rest were 2.0% off on average and 9% at worst, and its changes between defects in one host were 8% off, with the right sign in 269 of the 270 that were over 3%. HSE06 was about 2% off, and PBEsol and RPBE 3 to 4% too low."], "members": [{"member": "-4", "note": "In r²SCAN it lies 5% above the host's phonon bands, but so near them that the longest longitudinal optical waves, which the cell lacks, may reach it. The light atom with the largest share is O (20%), which is nearest to Hf at 2.04 Å and Hf at 2.06 Å.", "r²SCAN": 823.0, "HSE06": 822.0, "PBEsol": 799.0}, {"member": "0", "note": "In r²SCAN it lies 19% above the host's phonon bands. The light atom with the largest share is O (41%), which is nearest to O at 1.46 Å and Hf at 2.09 Å.", "r²SCAN": 940.0, "HSE06": 1048.0, "PBEsol": 909.0, "RPBE": 895.0}, {"member": "+2", "note": "In r²SCAN it lies 22% above the host's phonon bands. The light atom with the largest share is O (55%), which is nearest to O at 1.46 Å and Hf at 2.10 Å.", "r²SCAN": 957.0, "HSE06": 1047.0, "PBEsol": 938.0, "RPBE": 923.0}], "agreement": {"margin": 10.0, "all methods": {"on_each_member's_sign": {"agree": 3, "disagree": 0}, "on_each_pair's_order": {"agree": 2, "disagree": 0, "too_close_to_tell": 1}}, "HSE06 against r²SCAN": {"on_each_member's_sign": {"agree": 3, "disagree": 0}, "on_each_pair's_order": {"agree": 2, "disagree": 0, "too_close_to_tell": 1}, "mean_difference": 65.7, "mean_absolute_difference_as_percent_of_the_mean_size": 7.3, "mean_absolute_difference_in_changes_between_members_as_percent_of_their_mean_size": 81.3}, "PBEsol against r²SCAN": {"on_each_member's_sign": {"agree": 3, "disagree": 0}, "on_each_pair's_order": {"agree": 3, "disagree": 0}, "mean_difference": -24.7, "mean_absolute_difference_as_percent_of_the_mean_size": 2.7, "mean_absolute_difference_in_changes_between_members_as_percent_of_their_mean_size": 9.0}, "RPBE against r²SCAN": {"on_each_member's_sign": {"agree": 2, "disagree": 0}, "on_each_pair's_order": {"agree": 1, "disagree": 0}, "mean_difference": -39.5, "mean_absolute_difference_as_percent_of_the_mean_size": 4.2, "mean_absolute_difference_in_changes_between_members_as_percent_of_their_mean_size": 64.7}}}]}